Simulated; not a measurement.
{"reaction": "Nb((CH3)3CN)(N(CH3)2)3 + H → Nb(CH3C(CH2)(CH3)N)(N(CH3)2)3 + H2", "what": "Abstraction in the gas: H takes H from C.", "abbreviations": {"(CH3)3CN": "tert-butylimido, bound by N"}, "about": "One reaction of two uncharged molecules in the gas. The first is a precursor for atomic layer or chemical vapour deposition, a fragment of one or the product of its earlier exchanges, and the other a co-reactant, etchant, by-product or radical that it may meet. Such reactions run where doses overlap, and are only analogues of those on a surface. The reaction was listed by rule, so the same pair may react faster in another way, and its molecules may never have been made. Each is taken as a monomer, though some, such as BH3 and many of Al's, dimerise. Formulas show which atoms are joined, and no multiple bonds.", "method": {"program": "PySCF 2.15.1, in Gaussian basis sets with density fitting. Elements beyond Kr have scalar-relativistic core potentials, and lighter ones no relativity.", "search": "The learned potential OrbMol-v2 searched each molecule's shapes, conformers and spins. It sought the path from random guesses with the bonds half made, and by drawing the free molecules together, and followed each saddle down on both sides. Isomers of one complex are taken to interconvert freely.", "structures": "The lowest few forms of each molecule and the lowest path's saddles were relaxed in ωB97X-D3(BJ), in def2-TZVP with def2-SVP on C and H. So were that path's intermediates, and the reactants' complex and the deepest one where the potential binds them by over 34 kJ/mol, in one whole spin. That functional also gave the harmonic vibrations (by finite differences), the dipoles, the Mayer bond orders and the Hirshfeld charges, whose free atoms are spherical, spin-restricted Hartree–Fock ones.", "energies": "Single points on those structures in def2-TZVPD, with no counterpoise correction. ωB97M-V is the main method, and each molecule has the spin that is lowest in it. Open shells are unrestricted, and so is a singlet saddle, pair's complex or molecule with a partly filled d shell, where ωB97X-D3(BJ) finds that lower. Those states were tested for stability only in that functional, from which the others start. The d⁰ molecules of Cr, Ru and Os were tested too, unless a doubt says otherwise, but are taken as open shells only where all four functionals prefer that by 8 kJ/mol or more, since exact exchange favours it. Other singlet molecules are restricted and untested. r²SCAN has no exact exchange, and usually puts barriers too low. Spin–orbit coupling is left out, but for the levels of free O, OH and halogen atoms, which are from separate first-order PBE0 runs in our DFT code.", "thermal_terms": "Ideal gases at 1 bar, of rigid rotors with unscaled harmonic vibrations, each in one conformer. The entropy of modes under about 100 cm⁻¹ is damped by Grimme's formula. All the methods share these terms.", "rates": "Transition-state theory from the free reactants over each saddle, with Eckart's tunnelling. That is in series with their meeting, as hard spheres 5 Å across, and with the products' parting, by detailed balance with such a meeting (or for a single product, with its falling apart at kT/h). They're forward rates, in the limit of high pressure, with any complex in a steady state. An error of 10 kJ/mol changes one eightfold at 300 °C. The shared entropies' error can be tenfold too, and isn't in the spread."}, "known_errors": ["Against measurements on small molecules, ωB97M-V missed three of our five marks. Its reaction enthalpies are off by 7 kJ/mol on average (8%) in 27 cases with no transition metal, which passed, and by 20 (24%) in 14 with one, which missed. Its 16 rates of abstraction are off threefold on average, which passed. Its 12 other rates are off twentyfold, and their changes between like cases by 106%, which missed. The worst are its only two of transition metals: Ti(NMe2)4 with NH3 is ten million times too slow, for no known reason, and Fe(CO)4 with H2, which changes spin, 20,000 times too fast. Its 20 activation energies are off by 7 kJ/mol (42%), which missed. In that order CCSD(T), which lacks that Ti case, is off by 6%, 16%, elevenfold, eightfold and 21%. Four more cases have no calculated rate. Nearly all the rates are of silanes and germanes, and none is of Mo, W, Ru, Rh or Ir, nor of an exchange between centres, a silylation, an addition to an oxo or a transfer of O.", "In 47 random cases with a rate, most of them small, a separate search from other random starts gave one over ten times higher in 1 (2%), by 300,000 times, and over ten times lower in 2.", "DFT refines only the potential's lowest saddle for a stage, unless that fails. "], "molecules": {"Nb((CH3)3CN)(N(CH3)2)3": {"spin": "singlet", "reacting_bonds": ["C–H 1.10 Å, order 0.96"], "charges_e": ["Nb +0.78", "C -0.12"], "dipole_D": 0.88, "symmetry_number": 3}, "H": {"spin": "doublet", "dipole_D": 0.0, "symmetry_number": 1}, "Nb(CH3C(CH2)(CH3)N)(N(CH3)2)3": {"spin": "doublet", "charges_e": ["Nb +0.78"], "dipole_D": 1.5, "symmetry_number": 1}, "H2": {"spin": "singlet", "reacting_bonds": ["H–H 0.76 Å, order 1.00"], "dipole_D": 0.0, "symmetry_number": 2}}, "reaction_enthalpy_at_298_K_kJ_mol": {"ωB97M-V": 3.0, "PW6B95-D3(BJ)": -0.9, "PBE0-D3(BJ)": 2.2, "r²SCAN-D4": -19.1, "range": "22.1 kJ/mol, of values near zero", "signs": "differ"}, "of_which_zero_point_kJ_mol": -13.0, "reaction_entropy_at_298_K_J_mol_K": 43.1, "ωB97M-V_reaction_free_energy_at_1_bar_kJ_mol": {"100 °C": -12.9, "200 °C": -17.2, "300 °C": -21.5, "400 °C": -25.9}, "paths": [{"whole_spin": "doublet", "tries": 224, "path": "The lowest found. A lower one may exist.", "stages": [{"saddle_between": "the reactants' complex and the products' complex, by descents on the potential, whose saddle is like this one", "imaginary_mode_cm-1": "1353i", "enthalpy_over_the_free_reactants_at_298_K_kJ_mol": {"ωB97M-V": 42.2, "PW6B95-D3(BJ)": 33.8, "PBE0-D3(BJ)": 28.1, "r²SCAN-D4": 9.3, "range": "32.9 kJ/mol, 116% of their mean size", "signs": "agree"}, "of_which_zero_point_kJ_mol": -6.8, "entropy_at_298_K_J_mol_K": -81.4, "parting": ["C–H 1.40 Å, order 0.43"], "forming": ["H–H 0.92 Å, order 0.56"], "charge_on_the_first_reactants_atoms_e": 0.04, "spin_on_them": 0.62, "structure_Å": "Nb 0.00 0.00 0.00; C -2.66 -2.48 -0.76; H -3.68 -3.23 -1.36; H -3.15 -2.08 0.14; H -1.90 -3.24 -0.53; C -2.22 -1.43 -1.76; C -1.65 -2.10 -3.02; H -2.41 -2.71 -3.53; H -1.29 -1.33 -3.73; H -0.80 -2.75 -2.76; C -3.39 -0.51 -2.13; H -3.05 0.27 -2.83; H -4.20 -1.08 -2.61; H -3.79 -0.02 -1.23; N -1.18 -0.64 -1.14; C -0.66 -0.30 3.01; H -1.64 -0.76 3.27; H -0.82 0.78 2.89; H 0.01 -0.46 3.88; N -0.10 -0.87 1.80; C 0.12 -2.30 1.90; H -0.82 -2.85 2.09; H 0.83 -2.55 2.71; H 0.55 -2.69 0.96; C 2.12 -0.87 -2.11; H 2.70 -1.82 -2.07; H 1.20 -1.06 -2.69; H 2.74 -0.14 -2.67; N 1.79 -0.40 -0.79; C 2.96 -0.13 0.02; H 3.59 0.67 -0.41; H 2.68 0.17 1.04; H 3.60 -1.04 0.12; C 0.59 2.69 0.95; H 1.13 3.42 0.32; H 1.34 2.03 1.41; H 0.11 3.25 1.78; N -0.39 1.93 0.19; C -1.39 2.76 -0.44; H -1.97 3.33 0.32; H -2.09 2.13 -1.01; H -0.94 3.49 -1.13; H -4.35 -3.71 -1.78"}], "lowest_complexes_found": [{"what": "the reactants' complex", "enthalpy_over_the_free_reactants_at_298_K_kJ_mol": {"ωB97M-V": -36.6, "PW6B95-D3(BJ)": -42.9, "PBE0-D3(BJ)": -36.7, "r²SCAN-D4": -55.9, "range": "19.3 kJ/mol, 45% of their mean size", "signs": "agree"}, "entropy_at_298_K_J_mol_K": -94.7, "parting": ["C–H 1.10 Å, order 0.96"], "forming": ["H–H 2.99 Å, order 0.00"], "other_bonds_between_the_two": ["Nb–H 1.84 Å, order 0.78"], "charge_on_the_first_reactants_atoms_e": 0.15, "spin_on_them": 0.89}]}], "rates": {"°C": [100, 200, 300, 400], "log10_rate_constant_cm3_per_molecule_and_s": {"ωB97M-V": [-16.0, -14.9, -14.0, -13.4], "PW6B95-D3(BJ)": [-14.9, -13.9, -13.3, -12.8], "PBE0-D3(BJ)": [-14.1, -13.3, -12.8, -12.3], "r²SCAN-D4": [-11.5, -11.3, -11.1, -10.9], "range": [4.5, 3.6, 2.9, 2.5]}, "ωB97M-V_log10_chance_per_collision": [-7.4, -6.3, -5.5, -4.9], "ωB97M-V_limited_at_300_°C_by": "a saddle", "ωB97M-V_tunnelling_factor_at_the_highest_saddle": [3.7, 2.2, 1.7, 1.5]}, "run_times": ["search over shapes, conformers and spins, with the learned potential OrbMol-v2, 2 runs (41 to 42 atoms): 151 to 233 s each on 16 vCPUs (AMD EPYC, Intel Xeon).", "ωB97X-D3(BJ) relaxations and vibrations, and single points in four functionals, in PySCF, 2 runs (41 to 42 atoms): 7,226 to 8,097 s each on 32 vCPUs (AMD EPYC).", "ωB97X-D3(BJ) relaxations and vibrations, and single points in four functionals, in PySCF, 2 runs (1 to 2 atoms): 3 to 8 s each on 4 vCPUs (AMD EPYC).", "search over shapes, conformers and spins, with the learned potential OrbMol-v2 (2 atoms): 12 s on 4 vCPUs (Intel Xeon).", "search for a reaction's path, with the learned potential OrbMol-v2 (43 atoms): 1,020 s on 16 vCPUs (Intel Xeon).", "ωB97X-D3(BJ) saddle search and vibrations, and single points in four functionals, in PySCF (43 atoms): 10,292 s on 32 vCPUs (AMD EPYC).", "ωB97X-D3(BJ) relaxation of a complex, its vibrations, and single points in four functionals, in PySCF (43 atoms): 10,028 s on 32 vCPUs (AMD EPYC).", "search for a reaction's path, with the learned potential OrbMol-v2 (43 atoms): 705 s on 32 vCPUs (Intel Xeon)."]}